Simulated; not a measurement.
{"material": "P2₁/c Ba₃P₁₄(011) on I-42m Ag₂BaGeS₄(100)", "family": "junctions of semiconductors and insulators", "design": {"substrate": "Ag2BaGeS4", "film": "Ba3P14", "fit": 1}, "method": "One abrupt interface between two stoichiometric slabs in vacuum, at 0 K, with the film strained to the substrate. Indices are on the axes of each space group's standard setting. Each crystal was relaxed beforehand in r²SCAN+rVV10 in VASP. The learned potential PET-MAD ranked its faces and endings, and with D3 chose the arrangement, and but for magnetic metals and some other magnets set the film's thinning and inner displacements and each slab's far face, which DFT holds as they are. r²SCAN+rVV10 in our DFT code (PAW, 480 eV, dipole correction) relaxed up to 6 Å on each side of the interface, and the same atoms of each slab alone, for up to three pairs of endings. The values are those of the pair with the highest work of separation less the cost of its two cuts, which is the potential's less what the bare slabs gain in DFT. Band edges are those of the unstrained bulk crystals in HSE06, plus any spin–orbit shift from r²SCAN in VASP, lined up by the atoms' potentials in each slab's middle, and followed to the interface along any field there.", "check_against_measurements": {"summary": "The valence offsets were compared with published measurements on 103 pairs, whatever face was measured, and the conduction offsets on 40, many of them derived from measured gaps. They were 0.91 and 0.93 eV off (root mean square). Half of the valence offsets were within 0.38 eV, but 19 missed by over 1 eV, and the worst by 3.9 eV. Sorted afterwards, those with a face that is said to be made neutral by a partly filled plane, or with a warning of a field, did no better than predicting no change, and those with a gap of over 6 eV were about 1.2 eV off. The work and the dipole are unchecked. About a fifth of the library was added after this comparison: most of its magnets, ordered alloys and semimetals, every crystal of over 24 atoms, and those with Pr, Nd or a noble gas.", "properties": {"valence offset": {"bar": "missed, with a mean error in a change of 0.92 eV, against a bar of 0.35 and 1.76 for predicting no change", "least_change_taken_as_resolved": "0.95 eV"}, "conduction offset": {"bar": "missed, with a mean error in a change of 0.70 eV, against a bar of 0.35 and 1.42 for predicting no change", "least_change_taken_as_resolved": "0.95 eV"}}}, "known_limit": "Our DFT code often warns that a k-mesh, which is shifted off Γ, lacks the crystal's symmetry. For 107 bulk crystals with that warning, the HSE06 gaps were within 0.1 eV of VASP's. Its effect on the slabs is untested.", "warnings": ["Only those faces of Ba₃P₁₄ that have small cells were tried, so it may have one of lower energy.", "Nothing tests how far the two crystals would react in time, or whether this interface could be grown. Other faces, endings or oxygen contents can give very different values."], "caution": "Some of these results are doubtful; see the notes after them.", "substrate": {"formula": "Ag2BaGeS4", "space_group": "I-42m", "lattice_lengths_A": [6.813, 6.813, 8.001], "face": "(100)", "cells_in_the_ending": 1, "outer_planes_before_relaxing": "S₂, Ag₂BaGe at 1.3 Å, S₂ at 2.6 Å", "on_the_relaxed_bare_face": "each element's outermost atom lies at a depth of 0.0 Å for S, 1.2 Å for Ge, 1.4 Å for Ag and 1.4 Å for Ba", "hse06_gap_eV": 1.63, "r2scan_rvv10_gap_without_spin_orbit_coupling_eV": 0.98, "spin_orbit_coupling_included": true, "bare_ionisation_energy_eV": 5.48, "bare_electron_affinity_eV": 3.85}, "film": {"formula": "Ba3P14", "space_group": "P2_1/c", "lattice_lengths_A": [6.536, 12.994, 11.892], "face": "(011)", "cells_in_the_ending": 1, "outer_planes_before_relaxing": "P, BaP at 1.2 Å, P at 1.5 Å, P at 2.0 Å (the cut goes through a plane of P₂, and leaves it partly filled, with P)", "on_the_relaxed_bare_face": "each element's outermost atom lies at a depth of 0.0 Å for P and 1.5 Å for Ba", "note": "The lattice lengths are the unstrained crystal's, and the bare levels the strained film's.", "hse06_gap_eV": 2.43, "r2scan_rvv10_gap_without_spin_orbit_coupling_eV": 1.98, "spin_orbit_coupling_included": true, "bare_ionisation_energy_eV": 5.43, "bare_electron_affinity_eV": 2.99}, "fit": "1 cell of Ba₃P₁₄(011) on 2 of Ag₂BaGeS₄(100), with [100] along [010], in 109.0 Å² and 214 atoms; the film is strained by +4.2% and −2.4% in the plane and −1.0% along its normal", "values": {"valence_offset_eV": -0.05, "conduction_offset_eV": 0.75, "work_of_separation_J_per_m2": 0.51, "shortest_distance_across_A": 2.53, "interface_dipole_eV": -0.11, "alignment": "between types I and II, as the two valence edges are nearly level"}, "standard_errors": {}, "definitions": {"valence_offset_eV": "The film's valence edge less the substrate's.", "conduction_offset_eV": "The film's conduction edge less the substrate's.", "work_of_separation_J_per_m2": "The energy to part the interface into two relaxed slabs, with the film still strained.", "shortest_distance_across_A": "The shortest distance between an atom of the substrate and one of the film.", "interface_dipole_eV": "How far joining raises the film's levels against the substrate's, from where a common vacuum level puts them."}, "search": ["the learned potential PET-MAD, with D3's dispersion, relaxed 32 placings, and has a work of separation of 0.47 J/m² for this one", "Ag₂BaGeS₄ ends, before relaxing and in one cell of its face, in S₂, Ag₂BaGe at 1.3 Å, S₂ at 2.6 Å", "Ba₃P₁₄ ends, before relaxing and in one cell of its face, in P, BaP at 1.2 Å, P at 1.5 Å, P at 2.0 Å (the cut goes through a plane of P₂, and leaves it partly filled, with P)"], "other_endings": [], "bonding": "shortest distance across 2.53 Å (P–Ag, the film's atom first); contacts within 1.17 times their covalent radii and 0.7 Å of both atoms' shortest: P–Ag 1.8 per nm² at 2.53 Å, Ba–S 3.7 per nm² at 3.10–3.51 Å, P–Ba 1.8 per nm² at 3.48–3.49 Å, Ba–Ge 0.9 per nm² at 3.70 Å", "structure": {"cell_A": [[6.813, 0.0, 0.0], [0.0, 16.002, 0.0], [0.0, 0.0, 64.0]], "symbols": "S S Ag Ag Ba Ge S S S S Ag Ag Ba Ge S S S S Ag Ag Ba Ge S S S S Ag Ag Ba Ge S S S S Ag Ag Ba Ge S S S S Ag Ag Ba Ge S S S S Ag Ag Ba Ge S S S S Ag Ag Ba Ge S S S S Ag Ag Ba Ge S S S S Ag Ag Ba Ge S S S S Ag Ag Ba Ge S S S S Ag Ag Ba Ge S S S S Ag Ag Ba Ge S S S S Ag Ag Ba Ge S S P P Ba P P P P P P P Ba P P P P P Ba Ba P P P P P Ba P P P P P P P P Ba P P Ba P P P P P P P Ba P P P P P P Ba Ba P P P P P Ba P P P P P P P P Ba P P Ba P P P P P P P P Ba P P P P P Ba Ba P P P P P Ba P P P P P P P Ba P P", "substrate_atoms": 112, "positions_from_the_learned_potential_A": [[5.57, 5.39, 7.48], [1.23, 2.61, 7.47], [3.25, 2.58, 8.87], [3.55, 5.42, 8.87], [0.0, 16.0, 8.91], [6.81, 4.0, 8.66], [5.45, 2.77, 10.0], [1.36, 5.23, 10.0], [2.09, 1.25, 10.98], [4.72, 6.75, 10.97], [0.04, 6.13, 12.2], [6.77, 1.87, 12.2], [3.41, 4.0, 12.29], [3.41, 0.0, 12.25], [2.11, 6.75, 13.54], [4.7, 1.25, 13.54], [5.52, 5.25, 14.36], [1.29, 2.75, 14.36], [3.41, 2.0, 15.66], [3.41, 6.0, 15.66], [0.0, 0.0, 15.66], [0.0, 4.0, 15.66], [5.52, 2.75, 16.95], [1.29, 5.25, 16.95], [2.11, 1.25, 17.77], [4.7, 6.75, 17.77], [0.0, 6.0, 19.06], [0.0, 2.0, 19.06], [3.41, 4.0, 19.06], [3.41, 0.0, 19.06], [2.11, 6.75, 20.36], [4.7, 1.25, 20.36], [5.52, 5.25, 21.18], [1.29, 2.75, 21.18], [3.41, 2.0, 22.47], [3.41, 6.0, 22.47], [0.0, 0.0, 22.47], [0.0, 4.0, 22.47], [5.52, 2.75, 23.76], [1.29, 5.25, 23.76], [2.11, 1.25, 24.58], [4.7, 6.75, 24.58], [0.04, 6.4, 25.85], [0.03, 1.76, 25.92], [3.43, 4.0, 25.85], [3.43, 0.02, 25.89], [2.13, 6.72, 27.19], [4.72, 1.28, 27.19], [5.47, 5.38, 28.11], [1.39, 2.83, 28.14], [3.33, 1.9, 29.51], [3.37, 5.17, 29.44], [0.01, 0.07, 29.36], [0.05, 4.14, 29.37], [5.55, 2.9, 30.6], [1.27, 5.42, 30.73], [5.57, 13.39, 7.48], [1.23, 10.61, 7.47], [3.25, 10.58, 8.87], [3.55, 13.42, 8.87], [0.0, 8.0, 8.91], [6.81, 12.0, 8.66], [5.45, 10.77, 10.0], [1.36, 13.23, 10.0], [2.09, 9.25, 10.98], [4.72, 14.75, 10.97], [0.04, 14.13, 12.2], [6.77, 9.87, 12.2], [3.41, 12.0, 12.29], [3.41, 8.0, 12.25], [2.11, 14.75, 13.54], [4.7, 9.25, 13.54], [5.52, 13.25, 14.36], [1.29, 10.75, 14.36], [3.41, 10.0, 15.66], [3.41, 14.0, 15.66], [0.0, 8.0, 15.66], [0.0, 12.0, 15.66], [5.52, 10.75, 16.95], [1.29, 13.25, 16.95], [2.11, 9.25, 17.77], [4.7, 14.75, 17.77], [0.0, 14.0, 19.06], [0.0, 10.0, 19.06], [3.41, 12.0, 19.06], [3.41, 8.0, 19.06], [2.11, 14.75, 20.36], [4.7, 9.25, 20.36], [5.52, 13.25, 21.18], [1.29, 10.75, 21.18], [3.41, 10.0, 22.47], [3.41, 14.0, 22.47], [0.0, 8.0, 22.47], [0.0, 12.0, 22.47], [5.52, 10.75, 23.76], [1.29, 13.25, 23.76], [2.11, 9.25, 24.58], [4.7, 14.75, 24.58], [0.01, 14.22, 25.88], [6.75, 9.55, 25.8], [3.4, 12.02, 25.79], [3.4, 7.99, 25.89], [2.1, 14.78, 27.19], [4.69, 9.24, 27.16], [5.44, 13.24, 27.98], [1.31, 10.66, 27.97], [3.39, 10.76, 29.21], [3.36, 13.89, 29.35], [0.03, 8.0, 29.23], [6.76, 11.92, 29.19], [5.45, 10.59, 30.44], [1.11, 13.16, 30.56], [4.79, 4.87, 56.53], [3.38, 3.5, 55.69], [2.43, 6.7, 55.07], [6.17, 4.96, 54.84], [6.56, 2.84, 54.44], [4.54, 2.21, 54.28], [1.12, 10.13, 54.0], [3.15, 9.58, 53.52], [4.82, 5.55, 53.19], [3.39, 3.94, 53.41], [1.89, 0.65, 53.01], [6.67, 8.46, 53.13], [6.09, 14.36, 52.67], [1.27, 7.18, 52.11], [0.1, 10.44, 52.03], [2.79, 8.64, 51.55], [3.98, 12.03, 51.57], [0.41, 4.15, 51.5], [4.88, 15.7, 51.43], [0.74, 13.82, 51.18], [6.42, 1.11, 50.79], [1.53, 10.08, 50.46], [1.01, 15.71, 49.93], [5.82, 7.87, 49.82], [4.16, 4.1, 49.82], [2.73, 2.49, 49.75], [4.52, 14.64, 49.55], [6.55, 14.03, 49.14], [3.13, 5.94, 49.08], [4.66, 10.69, 48.68], [1.12, 5.36, 48.57], [1.51, 3.25, 48.09], [5.31, 1.4, 47.82], [3.27, 9.42, 47.61], [4.43, 4.78, 47.65], [2.41, 12.79, 47.44], [6.21, 10.93, 47.16], [6.59, 8.81, 46.69], [3.06, 3.5, 46.57], [4.57, 8.25, 46.19], [1.16, 0.15, 46.12], [3.19, 15.55, 45.71], [4.98, 11.7, 45.51], [1.9, 6.3, 45.44], [3.55, 10.09, 45.44], [6.69, 14.49, 45.33], [6.16, 4.15, 44.8], [1.29, 13.13, 44.39], [0.15, 0.41, 44.14], [2.83, 14.55, 43.78], [3.87, 2.07, 43.71], [0.47, 10.06, 43.72], [4.93, 5.57, 43.64], [0.81, 3.72, 43.27], [6.48, 7.0, 43.04], [1.61, 15.96, 42.62], [1.07, 5.65, 42.09], [5.87, 13.81, 41.98], [4.22, 10.04, 41.99], [2.78, 8.43, 41.91], [4.57, 4.58, 41.71], [6.6, 3.97, 41.3], [3.18, 11.88, 41.24], [4.71, 0.63, 40.85], [1.17, 11.31, 40.74], [1.56, 9.2, 40.26], [5.36, 7.34, 39.98], [3.32, 15.36, 39.78], [4.49, 10.72, 39.82], [2.46, 2.73, 39.61], [6.26, 0.87, 39.33], [6.64, 14.75, 38.86], [3.11, 9.44, 38.74], [4.62, 14.19, 38.35], [1.22, 6.09, 38.28], [3.24, 5.49, 37.87], [5.03, 1.64, 37.67], [3.6, 0.02, 37.61], [1.95, 12.24, 37.6], [6.73, 4.5, 37.4], [6.29, 10.07, 37.12], [1.29, 3.1, 36.51], [0.25, 6.39, 36.24], [2.91, 4.47, 35.95], [3.96, 8.03, 35.97], [0.52, 0.05, 35.84], [5.07, 11.44, 35.91], [0.93, 9.58, 35.59], [6.62, 12.85, 35.23], [1.8, 5.96, 34.79], [1.2, 11.44, 34.33], [6.52, 3.92, 33.41], [4.35, 15.64, 34.41], [2.62, 14.46, 33.89], [4.7, 10.36, 34.02], [6.73, 9.73, 33.61], [3.93, 1.76, 33.86], [1.92, 1.71, 33.13], [1.89, 15.75, 32.28], [5.19, 13.02, 32.36], [5.12, 0.46, 32.45], [3.63, 15.85, 30.96]], "relaxed_positions_A": [[5.57, 5.39, 7.48], [1.23, 2.61, 7.47], [3.25, 2.58, 8.87], [3.55, 5.42, 8.87], [0.0, 16.0, 8.91], [6.81, 4.0, 8.66], [5.45, 2.77, 10.0], [1.36, 5.23, 10.0], [2.09, 1.25, 10.98], [4.72, 6.75, 10.97], [0.04, 6.13, 12.2], [6.77, 1.87, 12.2], [3.41, 4.0, 12.29], [3.41, 0.0, 12.25], [2.11, 6.75, 13.54], [4.7, 1.25, 13.54], [5.52, 5.25, 14.36], [1.29, 2.75, 14.36], [3.41, 2.0, 15.66], [3.41, 6.0, 15.66], [0.0, 0.0, 15.66], [0.0, 4.0, 15.66], [5.52, 2.75, 16.95], [1.29, 5.25, 16.95], [2.11, 1.25, 17.77], [4.7, 6.75, 17.77], [0.0, 6.0, 19.06], [0.0, 2.0, 19.06], [3.41, 4.0, 19.06], [3.41, 0.0, 19.06], [2.11, 6.75, 20.36], [4.7, 1.25, 20.36], [5.52, 5.25, 21.18], [1.29, 2.75, 21.18], [3.41, 2.0, 22.47], [3.41, 6.0, 22.47], [0.0, 0.0, 22.47], [0.0, 4.0, 22.47], [5.52, 2.75, 23.76], [1.29, 5.25, 23.76], [2.11, 1.25, 24.58], [4.7, 6.75, 24.58], [0.03, 6.41, 25.86], [0.03, 1.71, 25.92], [3.43, 4.01, 25.87], [3.43, 0.02, 25.9], [2.12, 6.71, 27.18], [4.72, 1.29, 27.19], [5.47, 5.38, 28.13], [1.38, 2.83, 28.16], [3.32, 1.95, 29.58], [3.41, 5.06, 29.51], [0.02, 0.08, 29.38], [0.05, 4.15, 29.39], [5.52, 2.95, 30.63], [1.28, 5.42, 30.75], [5.57, 13.39, 7.48], [1.23, 10.61, 7.47], [3.25, 10.58, 8.87], [3.55, 13.42, 8.87], [0.0, 8.0, 8.91], [6.81, 12.0, 8.66], [5.45, 10.77, 10.0], [1.36, 13.23, 10.0], [2.09, 9.25, 10.98], [4.72, 14.75, 10.97], [0.04, 14.13, 12.2], [6.77, 9.87, 12.2], [3.41, 12.0, 12.29], [3.41, 8.0, 12.25], [2.11, 14.75, 13.54], [4.7, 9.25, 13.54], [5.52, 13.25, 14.36], [1.29, 10.75, 14.36], [3.41, 10.0, 15.66], [3.41, 14.0, 15.66], [0.0, 8.0, 15.66], [0.0, 12.0, 15.66], [5.52, 10.75, 16.95], [1.29, 13.25, 16.95], [2.11, 9.25, 17.77], [4.7, 14.75, 17.77], [0.0, 14.0, 19.06], [0.0, 10.0, 19.06], [3.41, 12.0, 19.06], [3.41, 8.0, 19.06], [2.11, 14.75, 20.36], [4.7, 9.25, 20.36], [5.52, 13.25, 21.18], [1.29, 10.75, 21.18], [3.41, 10.0, 22.47], [3.41, 14.0, 22.47], [0.0, 8.0, 22.47], [0.0, 12.0, 22.47], [5.52, 10.75, 23.76], [1.29, 13.25, 23.76], [2.11, 9.25, 24.58], [4.7, 14.75, 24.58], [0.01, 14.29, 25.89], [6.76, 9.56, 25.8], [3.4, 12.01, 25.8], [3.4, 7.99, 25.89], [2.11, 14.78, 27.19], [4.69, 9.25, 27.16], [5.43, 13.25, 27.98], [1.31, 10.67, 27.96], [3.38, 10.79, 29.21], [3.37, 13.86, 29.39], [0.06, 8.0, 29.25], [6.75, 11.92, 29.18], [5.45, 10.58, 30.43], [1.1, 13.18, 30.54], [4.79, 4.86, 56.53], [3.38, 3.5, 55.69], [2.44, 6.69, 55.08], [6.17, 4.96, 54.84], [6.56, 2.83, 54.45], [4.54, 2.2, 54.29], [1.12, 10.12, 54.01], [3.15, 9.57, 53.53], [4.83, 5.54, 53.19], [3.4, 3.93, 53.41], [1.9, 0.64, 53.01], [6.67, 8.46, 53.13], [6.09, 14.35, 52.68], [1.27, 7.18, 52.12], [0.1, 10.43, 52.04], [2.8, 8.63, 51.56], [3.99, 12.02, 51.58], [0.41, 4.15, 51.5], [4.88, 15.7, 51.44], [0.75, 13.82, 51.19], [6.42, 1.1, 50.79], [1.54, 10.07, 50.47], [1.02, 15.7, 49.94], [5.82, 7.86, 49.82], [4.17, 4.09, 49.83], [2.73, 2.48, 49.75], [4.52, 14.63, 49.55], [6.55, 14.02, 49.14], [3.14, 5.93, 49.08], [4.66, 10.68, 48.69], [1.12, 5.36, 48.58], [1.51, 3.25, 48.1], [5.32, 1.39, 47.82], [3.27, 9.41, 47.62], [4.44, 4.77, 47.66], [2.41, 12.78, 47.45], [6.21, 10.92, 47.17], [6.59, 8.8, 46.7], [3.06, 3.49, 46.58], [4.57, 8.24, 46.19], [1.17, 0.14, 46.12], [3.19, 15.54, 45.71], [4.98, 11.69, 45.52], [1.9, 6.29, 45.44], [3.55, 10.08, 45.45], [6.7, 14.48, 45.33], [6.16, 4.15, 44.8], [1.29, 13.12, 44.4], [0.15, 0.4, 44.15], [2.83, 14.55, 43.79], [3.87, 2.06, 43.71], [0.48, 10.05, 43.72], [4.94, 5.56, 43.64], [0.81, 3.71, 43.28], [6.48, 6.99, 43.04], [1.61, 15.96, 42.63], [1.07, 5.64, 42.1], [5.87, 13.8, 41.99], [4.22, 10.03, 41.99], [2.78, 8.42, 41.92], [4.58, 4.57, 41.72], [6.6, 3.96, 41.31], [3.19, 11.87, 41.25], [4.71, 0.62, 40.85], [1.17, 11.3, 40.74], [1.56, 9.19, 40.26], [5.37, 7.33, 39.99], [3.33, 15.35, 39.78], [4.49, 10.71, 39.82], [2.46, 2.72, 39.61], [6.26, 0.86, 39.33], [6.64, 14.74, 38.86], [3.11, 9.43, 38.74], [4.62, 14.18, 38.36], [1.22, 6.08, 38.29], [3.25, 5.48, 37.88], [5.03, 1.63, 37.68], [3.6, 0.02, 37.61], [1.95, 12.24, 37.61], [6.73, 4.48, 37.38], [6.28, 10.1, 37.11], [1.31, 3.09, 36.49], [0.27, 6.4, 36.24], [2.93, 4.46, 35.95], [3.93, 8.05, 35.99], [0.51, 0.03, 35.87], [5.05, 11.45, 35.86], [0.9, 9.55, 35.58], [6.63, 12.83, 35.2], [1.82, 5.96, 34.79], [1.2, 11.42, 34.29], [6.52, 3.93, 33.51], [4.37, 15.62, 34.37], [2.63, 14.46, 33.91], [4.69, 10.34, 34.0], [6.72, 9.69, 33.59], [3.97, 1.74, 33.83], [1.96, 1.74, 33.07], [1.87, 15.75, 32.31], [5.19, 12.99, 32.36], [5.11, 0.41, 32.39], [3.58, 15.84, 30.94]], "largest_force_eV_per_A": 0.029}, "notes_on_the_results": {"warnings": ["Ba₃P₁₄'s bare levels, and so the dipole, are those of its partly filled plane, and may be far from a real surface's. So may the line-up, where the crystals hardly bond."]}, "run_times": ["structure search with the learned potential PET-MAD and D3 (214 atoms): 715 s on 16 vCPUs (AMD EPYC).", "r²SCAN+rVV10 potentials and edges of a bulk crystal in our DFT code, 2 runs (8 to 34 atoms): 5 to 13 s each on 16 vCPUs (AMD EPYC).", "HSE06 band edges of a bulk crystal in our DFT code (8 atoms): 12 s on 16 vCPUs (AMD EPYC).", "HSE06 band edges of a bulk crystal in our DFT code (34 atoms): 10 s on 60 vCPUs (AMD EPYC).", "r²SCAN+rVV10 relaxation of a slab in our DFT code (214 atoms): 610 s on 60 vCPUs (Intel Xeon).", "r²SCAN+rVV10 single point of a slab in our DFT code (214 atoms): 214 s on 60 vCPUs (Intel Xeon).", "r²SCAN+rVV10 relaxation of a slab in our DFT code, 2 runs (102 to 112 atoms): 157 to 159 s each on 16 vCPUs (AMD EPYC, Intel Xeon).", "r²SCAN+rVV10 single point of a slab in our DFT code, 2 runs (102 to 112 atoms): 117 to 148 s each on 16 vCPUs (Intel Xeon)."]}